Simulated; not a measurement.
{"formula": "KCuBr3", "space_group": "P2_1/c", "property": "band gap", "method": {"name": "HSE06, without phonons or spin–orbit coupling", "program": "dft", "known_error": "In our tests on 44 magnetic insulators of 3d metals, HSE06 missed the measured gap, mostly an edge of absorption, by 0.7 eV on average, and was usually too wide."}, "notes": ["Coordinates of k are in the reciprocal axes of the conventional cell.", "The remaining notes are on the crystal's structure and ground state.", "r²SCAN+rVV10 can choose the wrong magnetic order, or give one to a crystal that really has none."], "caution": "The crystal's structure or ground state is in some doubt; see the notes after the results.", "structure": {"cell": {"a": 4.173, "b": 14.413, "c": 9.119, "beta": 96.82}, "sites": [["K", "4e", 0.2707, 0.1704, 0.0614], ["Cu", "4e", 0.259, 0.5501, 0.8396], ["Br", "4e", 0.2289, 0.7029, 0.7327], ["Br", "4e", 0.1961, 0.5074, 0.3267], ["Br", "4e", 0.3126, 0.1002, 0.4659]], "relaxed_in": "r²SCAN+rVV10", "starting_structure": "a guess, made by putting other elements into another crystal's structure, and relaxing or resizing it with learned potentials"}, "values": {"band_gap_eV": 2.13, "gap_type": "indirect, but nearly direct", "valence_top_at": "zone-boundary point k = (0, 0, 0.5)", "conduction_bottom_at": "zone-boundary point k = (0.5, 0, 0)", "least_direct_gap_eV": 2.16, "least_direct_gap_at": "zone-boundary point k = (0, 0, 0.5)", "sizes_of_the_largest_moments_within_atomic_spheres_μB": {"Cu": 0.57}}, "ground_state": {"method": "r²SCAN+rVV10", "program": "dft", "energy_above_hull_meV_per_atom": 0, "band_gap_eV": 0.87, "magnetic_order": "antiferromagnetic"}, "notes_on_the_results": {"notes": ["The remaining notes are on the crystal's structure and ground state.", "Learned potentials relaxed some other structures of this formula and put them higher, and DFT didn't calculate them, so one may still be lower."]}, "run_times": {"this_property": ["HSE06 single point with band energies (20 atoms, 20 k-points, bands at 12 k-points, spin-polarised): 1.9 min on 32 vCPUs (Intel Xeon)."]}}